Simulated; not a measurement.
{"film": "amorphous In–Ga oxide (In:Ga = 2:1)", "defect": "one added O", "series": "Added O atoms in amorphous In–Ga oxide (In:Ga = 2:1), from site to site", "method": "Plane-wave PAW DFT in our DFT code, at the one k-point (¼, ¼, ¼) and at the film's own fixed lattice. r²SCAN found the structures, with the middle of a smooth cutoff at 330 eV in the searches and then at 540 eV. HSE06, DD-PBE0 and HISS are single points at those structures, at 510 eV. DD-PBE0 has 1/ε∞ = 0.259 of exact exchange, by the film's calculated ε∞, and HISS is a double range-separated hybrid. An even number of electrons was relaxed without spin, and then tested for a lower magnetic state in r²SCAN, but in the hybrids only at a peroxide's saddles with a narrow gap. \"HSE06, relaxed\" is no single point, but has each structure converged again in HSE06. At each charge DFT relaxed starting structures about the site. Where a first round of those gave a form of the wanted sort, with an even number of electrons, a learned potential proposed more. The lowest form of that sort was taken, which needn't be the lowest in the cell. Where hops were searched, it then settled, step by step, into any lower minimum that it reaches with its charge kept, either over less than 0.2 eV or, if that minimum is no hop away, by a way no higher than its lowest hop. The film wasn't annealed about it. At −2 the added O is an oxide ion like the rest, and is taken to be the one that is left over when all O are matched to the perfect film's sites by the least movement. At 0 two O are bonded, as a peroxide. The first starts lay within about 3.5 Å of the chosen O, and were followed wherever they relaxed to. The charge −1, which has one hole within 4.2 Å of the added O, was searched from their forms. A single hole counts as trapped if two atoms have at least 0.45 of its spin in r²SCAN, by Hirshfeld's moments. r²SCAN tends to spread a hole, and to distort the film too little about it. It may find none where a hybrid would, and the hybrids' single points may bind one too weakly. That, or a missed form, would make the correlation energy U too low. So a hole was also relaxed in HSE06 directly, with the metals pushed back from one O near the defect, and the spin set there. It began from r²SCAN's lowest minimum, or from the form with no hole, and r²SCAN's starts may include its result. In \"HSE06, relaxed\", levels and comparisons between sites take the lower of the two forms, unless that hole went over 4.2 Å away. Where it's over 0.1 eV the lower, those comparisons leave out the other methods' values that involve this charge, as a film's means always do. They leave out those values in every method where HSE06's hole didn't stay at the defect, and r²SCAN's lies over 0.2 eV above one that spread or went elsewhere. A hop moves the defect by over 1.5 Å, or changes which anions are bonded to each other. It keeps its charge all the way, and in r²SCAN has a barrier back of at least 0.15 eV. Ways on which the charge leaves for a band weren't aimed at, and don't count. An oxide ion often moves by pushing on the next, so any O within 3 Å of it may make that move. But where the spare's own place moves no more than 1.5 Å, it's called a rearrangement, and isn't ranked among the ion's hops. A peroxide's paths were searched without spin, so a lower one on which its two holes part would be missed. A hop's barrier is r²SCAN's highest saddle over the start, with no zero-point energy or correction for images. Where it has several, those within 0.1 eV of that one were tested too, and some lower ones, as where its prefactor is large. So was every saddle at which a peroxide's bond is over 1.6 Å long, or shared with a third O, as the hybrids raise those. Its rate adds the waiting time over any of them that lengthens the wait by a quarter or more in some method. An untested one may still be the slowest. A rate is along that one way, and counts no time in any minimum but the start. A hop's end may fall further. A single hop may be undone, so these aren't the activation energies of diffusion. Climbing-image nudged elastic bands (NEBs) ran towards the likeliest neighbouring minima. A saddle was sought at each hump, and any that converged was relaxed down both sides, until saddles, or NEBs with no hump, joined the two ends, or a few rounds had run. The lowest hops found are given, with each sort of end in turn. Rates are from harmonic transition-state theory with quantum modes and no thermal expansion, times Skodje and Truhlar's tunnelling factor for a parabolic barrier. A prefactor is one saddle's rate divided by exp(−barrier/kT), so it includes the zero-point energy, which the barrier leaves out. Every method's rate has r²SCAN's prefactor, in which any other mode within 15 cm⁻¹ of zero counts as 15. The modes are the whole cell's, at the lower cutoff. Structures and charges are r²SCAN's. A way that was still unjoined after a few rounds of NEBs was dropped, unless those put it under every joined hop, in which case more were run. In, Ga and Zn count as bonded to O, F or N within 2.65, 2.35 and 2.5 Å, and to Cl within 0.35 more. Two anions are bonded within 2.1 Å, or 2.3 with Cl. A metal's count of O leaves out an added O₂. Its bond to O is broken or made if it passes that length by 0.15 Å on both sides.", "film's_making": "The film is modelled by 8 cubic, periodic and stoichiometric cells of 180 atoms, with no surface and no hydrogen of their own. A learned potential cooled each from a melt, at 10 K/ps from 1,900 to 700 K, at no pressure. r²SCAN relaxed the cells to zero pressure, though a cube keeps a shear stress of about 1 GPa, and aged them: it put a vacancy (neutral, and +2) or a proton at each O, or a hydride beside each metal atom, relaxed, undid that and relaxed again, and kept any form that was over 0.04 eV lower with no O–O or metal–metal bond. A wider search can still find lower ones. A sputtered or ALD film isn't made so, and its structure may differ.", "known_errors": "At 14 sites of seven such defects in two compositions, r²SCAN's search was repeated with about twice the starts and paths. Two, of F and Cl in an O's place, found lower starts and hadn't ended. Of the others' 14 lowest barriers, eight stayed within 0.05 eV, and six fell, by 3 to 23%, so a lower hop is often missed. Converged again in cells four times as large, in r²SCAN at the lower cutoff, 13 barriers moved by 0.06 eV (root mean square; 4% of their mean), and one of them by about 20%. Another, which moves 26 atoms, didn't converge there. At the same structures, 94 r²SCAN barriers, none of them O₂'s, differed in VASP by 0.05 eV (root mean square; 4% of their mean), and the oxide ion's by 9%. Against the RPA at the same structures, 131 barriers of F, Cl, N₂ and the oxide ion differed by 8% in r²SCAN, 4% in HSE06, 5% in DD-PBE0 and 14% in HISS (root mean squares, over their mean of 1.3 eV). But 31 of a peroxide were on average 5% under the RPA's in r²SCAN, and 28% over it in HSE06, 33% in DD-PBE0 and 55% in HISS. These defects' prefactors weren't tested, and nor was the harmonic approximation.", "lab_check": "We know of no measured barrier or rate that is surely this defect's, so these values are unchecked.", "cell": {"atoms": "In48 Ga24 O108", "side_Å": 13.25, "film's_density_g/cm³": 6.44}, "site": "cell 1, site 134, an O that was chosen at random, apart from its cell's others", "charges": [{"charge": "−2", "start": {"it_is": "an oxide ion", "its_anions": [{"atom": "O", "its_metals_(and_how_many_O_each_has)": "Ga at 1.95 Å (5 O), In at 2.17 Å (5 O), In at 2.48 Å (5 O), In at 2.51 Å (6 O)", "Bader_charge_e": -1.3}]}, "other_charges'_lowest_forms,_with_electrons_at_the_conduction_edge": {"0": {"away_Å": 4.4, "over_this_start,_with_that_move_but_no_barrier_eV": {"r²SCAN": 1.41, "HSE06": 1.59, "DD-PBE0": 2.27, "HISS": 2.43, "HSE06, relaxed": 1.65}}, "−1": {"away_Å": 0.5, "over_this_start,_with_that_move_but_no_barrier_eV": {"r²SCAN": 0.88, "HSE06": 1.22, "DD-PBE0": 1.57, "HISS": 1.77, "HSE06, relaxed": 1.28}}}, "search": "43 relaxations at neighbouring places, 30 NEBs and 36 saddles, some of which may be the same", "hops": [{"hop": "the spare oxide ion moves on", "the_spare's_place_moves,_whichever_O_takes_it,_by_Å": 6.79, "saddles_on_the_way": 2, "film's_change": {"furthest_move": "O by 1.98 Å", "move_over_0.5_Å": "5 O, 1 Ga and 1 In", "bonds_broken": "6 In–O", "bonds_made": "3 In–O and 1 Ga–O"}, "saddle": {"its_unstable_mode_moves_most": "O", "moving_O's_metals": "Ga at 2.00 Å (5 O), In at 2.01 Å (4 O), In at 2.56 Å (7 O)", "atoms_within_3.5_Å_of_the_moving_O_xyz": "O 0.00 0.00 0.00; Ga 1.61 0.97 -0.69; In -1.77 -0.85 -0.46; In -1.03 2.33 0.23; O 2.35 0.49 1.02; O 0.44 2.31 -1.26; Ga 1.13 0.78 2.44; O -2.62 1.07 -0.69; O 2.23 -0.28 -1.90; In 1.29 -2.06 -1.70; O 0.49 2.47 1.70; O -2.80 -0.78 1.32; O -0.58 0.59 3.23; O -1.62 -2.09 -2.08", "imaginary_wavenumber_cm⁻¹": 130}, "end": {"it_is": "an oxide ion", "its_anions": [{"atom": "O", "its_metals_(and_how_many_O_each_has)": "Ga at 1.89 Å (5 O), Ga at 1.96 Å (5 O), In at 2.08 Å (6 O)", "Bader_charge_e": -1.31}]}, "end_over_the_start_eV": {"r²SCAN": 0.83, "HSE06": 0.79, "DD-PBE0": 0.8, "HISS": 0.91, "HSE06, relaxed": 0.8}, "barrier_eV": {"r²SCAN": 1.04, "HSE06": 1.06, "DD-PBE0": 1.07, "HISS": 1.2, "HSE06, relaxed": 1.06}, "barrier's_range_across_methods": {"eV": 0.16, "percent_of_their_mean": 15}, "zero-point_change_eV": -0.01, "rates": {"100 °C": {"prefactor_THz": 7.2, "log10_of_the_rate_per_second": {"r²SCAN": -1.3, "HSE06": -1.4, "DD-PBE0": -1.6, "HISS": -3.4, "HSE06, relaxed": -1.5}, "range_in_decades": 2.2}, "250 °C": {"prefactor_THz": 6.8, "log10_of_the_rate_per_second": {"r²SCAN": 2.8, "HSE06": 2.7, "DD-PBE0": 2.5, "HISS": 1.2, "HSE06, relaxed": 2.6}, "range_in_decades": 1.5}, "400 °C": {"prefactor_THz": 6.6, "log10_of_the_rate_per_second": {"r²SCAN": 5.0, "HSE06": 4.9, "DD-PBE0": 4.8, "HISS": 3.8, "HSE06, relaxed": 4.9}, "range_in_decades": 1.2}}}, {"hop": "the spare oxide ion moves on", "the_spare's_place_moves,_whichever_O_takes_it,_by_Å": 3.79, "saddles_on_the_way": 2, "film's_change": {"furthest_move": "O by 1.74 Å", "move_over_0.5_Å": "10 O and 1 Ga", "bonds_broken": "5 In–O and 3 Ga–O", "bonds_made": "3 In–O and 2 Ga–O"}, "saddle": {"its_unstable_mode_moves_most": "Ga", "moving_O's_metals": "In at 2.17 Å (5 O), In at 2.20 Å (6 O)", "atoms_within_3.5_Å_of_the_moving_O_xyz": "O 0.00 0.00 0.00; In 1.27 0.59 -1.66; In -1.13 1.87 -0.15; Ga -1.88 -1.03 -1.11; Ga 1.10 0.03 2.18; O -1.97 0.69 -1.81; O -0.62 -0.03 2.74; O -2.55 -1.18 0.57; In -1.08 -1.86 1.92; O 0.43 2.48 -1.44; O 2.68 -0.06 1.24; O -0.72 -1.88 -2.32; O 2.34 -1.13 -1.72; In 1.05 -2.73 -1.10; O -0.31 -3.10 0.48; O -0.53 2.86 1.77; O -2.81 1.70 1.19", "imaginary_wavenumber_cm⁻¹": 156}, "end": {"it_is": "an oxide ion", "its_anions": [{"atom": "O", "its_metals_(and_how_many_O_each_has)": "In at 2.03 Å (5 O), In at 2.09 Å (5 O), In at 2.15 Å (6 O)", "Bader_charge_e": -1.28}]}, "end_over_the_start_eV": {"r²SCAN": 0.45, "HSE06": 0.35, "DD-PBE0": 0.35, "HISS": 0.3, "HSE06, relaxed": 0.4}, "barrier_eV": {"r²SCAN": 1.05, "HSE06": 1.11, "DD-PBE0": 1.12, "HISS": 1.28, "HSE06, relaxed": 1.13}, "barrier's_range_across_methods": {"eV": 0.23, "percent_of_their_mean": 20}, "zero-point_change_eV": -0.05, "rates": {"100 °C": {"prefactor_THz": 15.0, "log10_of_the_rate_per_second": {"r²SCAN": -0.9, "HSE06": -1.8, "DD-PBE0": -1.9, "HISS": -4.1, "HSE06, relaxed": -2.0}, "range_in_decades": 3.1}, "250 °C": {"prefactor_THz": 12.0, "log10_of_the_rate_per_second": {"r²SCAN": 3.0, "HSE06": 2.4, "DD-PBE0": 2.3, "HISS": 0.8, "HSE06, relaxed": 2.2}, "range_in_decades": 2.2}, "400 °C": {"prefactor_THz": 11.0, "log10_of_the_rate_per_second": {"r²SCAN": 5.2, "HSE06": 4.8, "DD-PBE0": 4.7, "HISS": 3.5, "HSE06, relaxed": 4.6}, "range_in_decades": 1.7}}}], "barriers_of_the_other_hops_that_were_found,_in_r²SCAN_at_the_lower_cutoff_eV": [1.23, 1.3, 1.4, 1.56, 1.73], "notes": ["The search also has a saddle that r²SCAN converged from a structure to which HSE06 had carried a higher one.", "While its hops were searched, it settled 0.34 eV under the first search's lowest form, in r²SCAN, and they start from there.", "In r²SCAN, another charge's lowest form lies under the top of every hop that was found, so it may sooner change its charge. Doing so in place may take more."]}, {"charge": "0", "start": {"it_is": "a peroxide ion", "bonds": ["O–O at 1.463 Å"], "its_anions": [{"atom": "O", "its_metals_(and_how_many_O_each_has)": "Ga at 2.07 Å (5 O), In at 2.31 Å (6 O), In at 2.55 Å (5 O)", "Bader_charge_e": -0.7}, {"atom": "O", "its_metals_(and_how_many_O_each_has)": "In at 2.14 Å (5 O), In at 2.19 Å (6 O)", "Bader_charge_e": -0.7}]}, "other_charges'_lowest_forms,_with_electrons_at_the_conduction_edge": {"−1": {"away_Å": 4.8, "over_this_start,_with_that_move_but_no_barrier_eV": {"r²SCAN": -0.53, "HSE06": -0.36, "DD-PBE0": -0.7, "HISS": -0.66, "HSE06, relaxed": -0.37}}, "−2": {"away_Å": 4.4, "over_this_start,_with_that_move_but_no_barrier_eV": {"r²SCAN": -1.41, "HSE06": -1.59, "DD-PBE0": -2.27, "HISS": -2.43, "HSE06, relaxed": -1.65}}}, "search": "36 relaxations at neighbouring places, 17 NEBs and 18 saddles, some of which may be the same", "hops": [{"hop": "the O–O bond passes to another pair of O", "saddles_on_the_way": 1, "film's_change": {"furthest_move": "O by 1.52 Å", "move_over_0.5_Å": "1 O and 2 In", "bonds_broken": "1 In–O", "bonds_made": "1 In–O"}, "saddle": {"its_unstable_mode_moves_most": "O", "bonds": ["O–O at 1.904 Å", "O–O at 1.996 Å"], "its_anions": [{"atom": "O", "its_metals_(and_how_many_O_each_has)": "In at 2.17 Å (5 O), In at 2.25 Å (6 O), In at 2.29 Å (6 O), In at 2.63 Å (6 O)", "Bader_charge_e": -1.02}, {"atom": "O", "its_metals_(and_how_many_O_each_has)": "Ga at 2.04 Å (5 O), In at 2.12 Å (5 O), In at 2.32 Å (6 O)", "Bader_charge_e": -1.07}, {"atom": "O", "its_metals_(and_how_many_O_each_has)": "In at 2.11 Å (6 O), In at 2.24 Å (5 O)", "Bader_charge_e": -0.64}], "moving_O's_metals": "In at 2.11 Å (6 O), In at 2.24 Å (5 O)", "atoms_within_3.5_Å_of_the_moving_O_xyz": "O 0.00 0.00 0.00; O 1.48 -1.19 0.18; O -1.64 1.13 -0.09; In -0.81 -1.66 -1.03; In -0.11 1.72 -1.43; O 1.18 1.51 2.06; O -2.00 -1.85 0.71; O 1.91 1.90 -0.99; In 1.92 -0.46 2.27; O 0.35 -1.31 -2.72; O -0.18 -0.65 2.98; In 3.07 -0.01 -0.72; O -2.26 -0.57 -2.23; In -2.49 -0.40 2.05; Ga -0.28 1.29 3.17; Ga -3.33 0.38 -0.94", "imaginary_wavenumber_cm⁻¹": 342}, "end": {"it_is": "a peroxide ion", "bonds": ["O–O at 1.482 Å"], "its_anions": [{"atom": "O", "its_metals_(and_how_many_O_each_has)": "In at 2.17 Å (5 O), In at 2.29 Å (6 O), In at 2.36 Å (6 O)", "Bader_charge_e": -0.76}, {"atom": "O", "its_metals_(and_how_many_O_each_has)": "In at 2.11 Å (5 O), In at 2.39 Å (5 O)", "Bader_charge_e": -0.64}]}, "end_over_the_start_eV": {"r²SCAN": 0.76, "HSE06": 0.8, "DD-PBE0": 0.8, "HISS": 0.89, "HSE06, relaxed": 0.86}, "barrier_eV": {"r²SCAN": 1.3, "HSE06": 1.72, "DD-PBE0": 1.76, "HISS": 2.11, "HSE06, relaxed": 1.79}, "barrier's_range_across_methods": {"eV": 0.81, "percent_of_their_mean": 47}, "zero-point_change_eV": -0.05, "rates": {"100 °C": {"prefactor_THz": 5.5, "log10_of_the_rate_per_second": {"r²SCAN": -4.8, "HSE06": -10.5, "DD-PBE0": -11.0, "HISS": -15.7, "HSE06, relaxed": -11.5}, "range_in_decades": 10.9}, "250 °C": {"prefactor_THz": 4.1, "log10_of_the_rate_per_second": {"r²SCAN": 0.1, "HSE06": -4.0, "DD-PBE0": -4.3, "HISS": -7.7, "HSE06, relaxed": -4.6}, "range_in_decades": 7.8}, "400 °C": {"prefactor_THz": 3.6, "log10_of_the_rate_per_second": {"r²SCAN": 2.9, "HSE06": -0.3, "DD-PBE0": -0.6, "HISS": -3.2, "HSE06, relaxed": -0.9}, "range_in_decades": 6.1}}}], "barriers_of_the_other_hops_that_were_found,_in_r²SCAN_at_the_lower_cutoff_eV": [1.49, 1.55, 1.74, 1.8, 2.0, 2.08], "notes": ["In r²SCAN, HSE06, DD-PBE0, HISS and relaxed HSE06, another charge's lowest form lies under the top of every hop that was found, so it may sooner change its charge in a film that has free electrons. Doing so in place may take more."]}], "note_on_the_runs": "A run of rough relaxations has up to four, with the time of all and the steps of the longest.", "run_times": ["rough r²SCAN relaxations of a search, in our DFT code, 21 runs (181 atoms): 310 to 3,315 s each on 4 vCPUs (AMD EPYC, AMD EPYC 9755, Intel Xeon).", "rough r²SCAN bands, with their saddles and descents, in our DFT code, 47 runs (181 atoms): 196 to 5,781 s each on 4 vCPUs (AMD EPYC, AMD EPYC 9755, Intel Xeon).", "r²SCAN saddle search and single point, in our DFT code, 4 runs (181 atoms): 315 to 403 s each on 8 vCPUs (AMD EPYC, Intel Xeon).", "HSE06 saddle search and single point, in our DFT code, 4 runs (181 atoms): 32 to 147 s each on one H100.", "a rough r²SCAN saddle and its descents, in our DFT code (181 atoms): 1,097 s on 4 vCPUs (Intel Xeon).", "single points in HSE06, DD-PBE0, HISS, with the search for lower states, in our DFT code, 6 runs (181 atoms): 39 to 40 s each on one H100.", "r²SCAN relaxation and single point, in our DFT code, 3 runs (181 atoms): 191 to 319 s each on 8 vCPUs (AMD EPYC, Intel Xeon).", "HSE06 relaxation and single point, in our DFT code, 3 runs (181 atoms): 22 to 23 s each on one H100.", "the whole cell's rough r²SCAN force constants, by finite differences, in our DFT code, 5 runs (181 atoms): 198 to 216 s each on one H100."]}